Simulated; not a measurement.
{"subject": "Diffusion of Zn along the coincidence interface of Cu(111) with Ta-terminated WC-type TaN(0001)", "series": ["Solutes and the host's own atoms diffusing along the coincidence interface of Cu(111) with Ta-terminated WC-type TaN(0001), in which the moving element changes", "Diffusion of Zn along interfaces of Cu (fcc), in which the liner or cap changes"], "method": "Plane-wave PAW r²SCAN, at a cutoff of 510 eV, with no spin–orbit coupling, zero-point energy, tunnelling or entropy. The periodic cell has 147 sites and one defect, 8.8 Å from its images. Its size is fixed, as are the atoms at its second interface, 14.7 Å away through the Cu and 11.0 Å on the other side. The perfect crystal's cell has 108 sites, and meshes that are about as dense. A learned potential proposed the defect's forms and the hops between them, some of several atoms at once, from 4.5 Å into the Cu, where heights are negative, to 1.0 Å beyond the interface. The guest wasn't tried on the sites of the TaN or inside that, where it may lie lower. An optimiser of ours then relaxed on r²SCAN's forces the forms that might be lowest, and the forms and saddles of the lowest routes, aiming at 0.03 eV/Å, on 6 k-points and with a Gaussian smearing of 0.25 eV. Those runs had no spin. It passed by those of the host's hops that the potential, corrected by the case's DFT results, put about 0.3 eV or more under their route's top. Hops in which atoms pass from site to site in a ring round the cell were left out. Each relaxed hop was traced from end to end, in steps that move no atom by more than about 1 Å, so a short one may have no points but its ends and its top. No frequencies were calculated. Each energy is a single point on 33 k-points, with a search for lower electronic states, extrapolated from a smearing of 0.15 eV. There the program solves a few k-points and interpolates to the rest, and the search's trials take a coarser mesh. The other methods are such single points on r²SCAN's deciding structures, on 33 k-points, scaled to their own volume of Cu: PBEsol (480 eV, lengths × 0.9964) and RPBE (480 eV, lengths × 1.0269). Lengths, charges and moments are r²SCAN's. A route is a chain of hops that carries Zn on without end, at least partly along the named direction, and its migration barrier is its highest point over that defect's lowest form. A guest and its vacancy or extra atom travel together, within about half the cell's width, so routes on which they part are left out. Each activation energy counts from the lowest state in its own cell, so where the interface binds the mover it can have a higher one than the crystal and still carry more. An activation energy adds the cost of forming that defect from the lowest state of Zn in the same cell, with the host's atoms taken from or given to the perfect crystal.", "known_errors": "In random cases without a gap, a second search, twice as hard and on another potential, changed the easiest direction's value by 0.03 eV on average (2% of the mean value), and by over 0.1 eV in 4 of 32, and the other direction's by 0.02 eV on average (1% of the mean value), and by over 0.1 eV in 3 of 32. In tests, mostly of metals' grain boundaries, a new search in a cell of about twice the area changed the easiest direction's value by 0.15 eV on average (8% of the mean value), and by over 0.1 eV in 7 of 12, and the other direction's by 0.13 eV on average (6% of the mean value), and by over 0.1 eV in 3 of 11. One ordered boundary or interface at 0 K isn't a real one, which is more disordered and has many routes.", "lab_check": "This sort missed its lab check, of activation energies along wires' interfaces. Differences between liners or caps were off by 0.39 eV, or 128% of their measured size. Real liners and caps are often amorphous, and ours are crystals.", "clean_interface": {"method": "r²SCAN", "surface_cells_of_wire_and_partner": [4, 3], "angle_between_their_shortest_lattice_vectors_deg": 30.0, "wire_strain_percent": 0, "partner_principal_strains_percent": [-0.6, -0.6], "wire_thickness_A": 14.7, "partner_thickness_A": 11.0, "wire_atoms_in_a_full_layer": 12, "wire_atoms_added_at_the_interface": 0, "wires_outer_layers": [{"atoms": 12, "spacing_from_the_partners_first_layer_A": 2.31}], "pairs_across_the_interface": {"Cu-N": {"shortest_A": 3.84}, "Cu-Ta": {"shortest_A": 2.54, "within_3.62_A": {"pairs_per_nm2": 54.2, "mean_A": 2.9}}}, "work_of_separation_J_m2": 3.86, "work_of_parting_one_layer_within_the_wire_J_m2": 3.1, "found_by": "learned potentials' searches over translations and the number of the wire's atoms, with the lowest forms relaxed in r²SCAN. The orientation and termination were chosen, and the interface was kept sharp."}, "doubts": ["Some of these results are doubtful; see the notes after them."], "in_the_perfect_crystal": [{"defect": "Zn on a site", "searched": {"PET-MAD": {"starts": 5, "forms": 1}, "r²SCAN": {"forms": 1}}, "forms": [{"form": "A", "Zn": {"neighbours_A": {"Cu": [2.54, 2.54, 2.54, 2.54, 2.54, 2.54, 2.54, 2.54, 2.54, 2.55, 2.55, 2.55]}, "next_atom_beyond_those_A": 3.58, "Voronoi_volume_A3": 11.6, "from_the_nearest_Cu_site_A": 0.0, "Bader_charge_e": 0.24}, "over_the_lowest_form_eV": {"r²SCAN": 0.0}}], "lowest_form_over_the_lowest_state_of_Zn_here_eV": {"r²SCAN": 0.0, "PBEsol": 0.0, "RPBE": 0.0}}, {"defect": "Zn in place of Cu, with one Cu vacancy", "searched": {"PET-MAD": {"starts": 20, "forms": 8, "paths": 21}, "r²SCAN": {"forms": 8, "paths": 2, "further_tops_looked_at": 9}}, "forms": [{"form": "A", "Zn": {"neighbours_A": {"Cu": [2.5, 2.51, 2.51, 2.51, 2.53, 2.53, 2.56, 2.56, 2.57, 2.57, 2.6]}, "next_atom_beyond_those_A": 3.5, "Voronoi_volume_A3": 12.6, "from_the_nearest_Cu_site_A": 0.07, "Bader_charge_e": 0.24}, "emptiest_Cu_site_before_it_was_emptied": {"neighbours_A": {"Cu": [2.53, 2.53, 2.53, 2.53, 2.53, 2.53, 2.53, 2.53, 2.53, 2.53, 2.53, 2.53]}, "next_atom_beyond_those_A": 3.58, "Voronoi_volume_A3": 11.4}, "nearest_atom_to_that_site_now_A": 2.46, "Zn_to_that_A": 2.46, "over_the_lowest_form_eV": {"r²SCAN": 0.0}}, {"form": "B", "Zn": {"neighbours_A": {"Cu": [2.54, 2.54, 2.54, 2.54, 2.54, 2.54, 2.55, 2.55, 2.55, 2.55, 2.55, 2.55]}, "next_atom_beyond_those_A": 3.58, "Voronoi_volume_A3": 11.7, "from_the_nearest_Cu_site_A": 0.0, "Bader_charge_e": 0.24}, "emptiest_Cu_site_before_it_was_emptied": {"neighbours_A": {"Cu": [2.53, 2.53, 2.53, 2.53, 2.53, 2.53, 2.53, 2.53, 2.53, 2.53, 2.53, 2.53]}, "next_atom_beyond_those_A": 3.58, "Voronoi_volume_A3": 11.4}, "nearest_atom_to_that_site_now_A": 2.49, "Zn_to_that_A": 7.58, "over_the_lowest_form_eV": {"r²SCAN": 0.06}}, {"form": "C", "Zn": {"neighbours_A": {"Cu": [2.53, 2.54, 2.54, 2.54, 2.54, 2.54, 2.55, 2.55, 2.55, 2.55, 2.55, 2.55]}, "next_atom_beyond_those_A": 3.57, "Voronoi_volume_A3": 11.7, "from_the_nearest_Cu_site_A": 0.01, "Bader_charge_e": 0.24}, "emptiest_Cu_site_before_it_was_emptied": {"neighbours_A": {"Cu": [2.53, 2.53, 2.53, 2.53, 2.53, 2.53, 2.53, 2.53, 2.53, 2.53, 2.53, 2.53]}, "next_atom_beyond_those_A": 3.58, "Voronoi_volume_A3": 11.4}, "nearest_atom_to_that_site_now_A": 2.49, "Zn_to_that_A": 4.37, "over_the_lowest_form_eV": {"r²SCAN": 0.07}}], "lowest_form_over_the_lowest_state_of_Zn_here_eV": {"r²SCAN": 1.09, "PBEsol": 1.19, "RPBE": 0.95}, "main_hops": [{"hop": 1, "between_forms": ["A", "A"], "atoms_that_move_A": [["Zn", 2.39]], "Zn_at_the_top": {"neighbours_A": {"Cu": [2.34, 2.35, 2.35, 2.35, 2.73, 2.73, 2.74, 2.74]}, "next_atom_beyond_those_A": 3.32, "Voronoi_volume_A3": 14.5, "Bader_charge_e": 0.32}, "top_over_its_two_ends_eV": {"r²SCAN": [0.59, 0.59]}, "top_over_the_lowest_form_eV": {"r²SCAN": 0.59}}, {"hop": 2, "between_forms": ["A", "C"], "atoms_that_move_A": [["Cu", 2.46]], "Cu_at_the_top": {"neighbours_A": {"Cu": [2.33, 2.34, 2.34, 2.34, 2.72, 2.72, 2.72, 2.72]}, "next_atom_beyond_those_A": 3.27, "Voronoi_volume_A3": 14.4, "Bader_charge_e": 0.08}, "top_over_its_two_ends_eV": {"r²SCAN": [0.81, 0.74]}, "top_over_the_lowest_form_eV": {"r²SCAN": 0.81}}], "lowest_route_in_any_direction": {"hops_in_a_repeat": 7, "repeat_A": 2.53, "highest_hop": 2, "migration_barrier_eV": {"r²SCAN": 0.81, "PBEsol": 0.83, "RPBE": 0.7}}}, {"defect": "Zn as an interstitial, or on a site beside an interstitial Cu atom", "not_calculated": "The learned potential put this defect's forms, and any routes that it found, over 1 eV above another's."}], "at_the_interface": [{"defect": "Zn on a site", "searched": {"PET-MAD": {"starts": 20, "forms": 4}, "r²SCAN": {"forms": 4}}, "forms": [{"form": "A", "Zn": {"height_A": -1.15, "neighbours_A": {"Cu": [2.37, 2.37, 2.37, 2.56, 2.57, 2.57, 2.71, 2.71, 2.71], "Ta": [2.85, 2.85, 2.85]}, "next_atom_beyond_those_A": 3.59, "Voronoi_volume_A3": 12.5, "from_the_nearest_Cu_site_A": 0.03, "Bader_charge_e": 0.01}, "over_the_lowest_form_eV": {"r²SCAN": 0.0}}, {"form": "B", "Zn": {"height_A": -3.23, "neighbours_A": {"Cu": [2.49, 2.5, 2.53, 2.53, 2.54, 2.55, 2.55, 2.55, 2.57, 2.58, 2.58, 2.63]}, "next_atom_beyond_those_A": 3.42, "Voronoi_volume_A3": 11.7, "from_the_nearest_Cu_site_A": 0.02, "Bader_charge_e": 0.23}, "over_the_lowest_form_eV": {"r²SCAN": 0.03}}], "lowest_form_over_the_lowest_state_of_Zn_here_eV": {"r²SCAN": 0.0, "PBEsol": 0.0, "RPBE": 0.0}}, {"defect": "Zn in place of Cu, with one Cu vacancy", "searched": {"PET-MAD": {"starts": 96, "forms": 71, "paths": 115}, "r²SCAN": {"forms": 14, "paths": 10, "further_tops_looked_at": 9}}, "forms": [{"form": "A", "Zn": {"height_A": -1.12, "neighbours_A": {"Cu": [2.4, 2.4, 2.4, 2.48, 2.48, 2.48], "Ta": [2.79, 2.79, 2.79]}, "next_atom_beyond_those_A": 3.55, "Voronoi_volume_A3": 13.4, "from_the_nearest_Cu_site_A": 0.0, "Bader_charge_e": -0.09}, "emptiest_Cu_site_before_it_was_emptied": {"height_A": -1.12, "neighbours_A": {"Cu": [2.36, 2.36, 2.36, 2.57, 2.57, 2.57, 2.7, 2.7, 2.7], "Ta": [2.82, 2.82, 2.82]}, "next_atom_beyond_those_A": 3.6, "Voronoi_volume_A3": 12.3}, "nearest_atom_to_that_site_now_A": 1.53, "Zn_to_that_A": 5.06, "host_atoms_well_off_their_sites": 3, "over_the_lowest_form_eV": {"r²SCAN": 0.0}}, {"form": "B", "Zn": {"height_A": -3.02, "neighbours_A": {"Cu": [2.5, 2.52, 2.52, 2.53, 2.56, 2.58, 2.59, 2.63, 2.66, 2.67, 2.68, 3.08, 3.13, 3.13]}, "next_atom_beyond_those_A": 3.66, "Voronoi_volume_A3": 12.7, "from_the_nearest_Cu_site_A": 0.23, "Bader_charge_e": 0.28}, "emptiest_Cu_site_before_it_was_emptied": {"height_A": -1.12, "neighbours_A": {"Cu": [2.36, 2.36, 2.36, 2.57, 2.57, 2.57, 2.7, 2.7, 2.7], "Ta": [2.82, 2.82, 2.82]}, "next_atom_beyond_those_A": 3.6, "Voronoi_volume_A3": 12.3}, "nearest_atom_to_that_site_now_A": 1.52, "Zn_to_that_A": 4.24, "host_atoms_well_off_their_sites": 3, "over_the_lowest_form_eV": {"r²SCAN": 0.04}}, {"form": "C", "Zn": {"height_A": -1.15, "neighbours_A": {"Cu": [2.34, 2.35, 2.35, 2.56, 2.56, 2.56, 2.77, 2.78, 2.78], "Ta": [2.86, 2.86, 2.86]}, "next_atom_beyond_those_A": 3.58, "Voronoi_volume_A3": 12.6, "from_the_nearest_Cu_site_A": 0.03, "Bader_charge_e": 0.03}, "emptiest_Cu_site_before_it_was_emptied": {"height_A": -1.12, "neighbours_A": {"Cu": [2.36, 2.36, 2.36, 2.57, 2.57, 2.57, 2.7, 2.7, 2.7], "Ta": [2.82, 2.82, 2.82]}, "next_atom_beyond_those_A": 3.6, "Voronoi_volume_A3": 12.3}, "nearest_atom_to_that_site_now_A": 1.52, "Zn_to_that_A": 5.05, "host_atoms_well_off_their_sites": 3, "over_the_lowest_form_eV": {"r²SCAN": 0.05}}, {"form": "D", "Zn": {"height_A": -1.15, "neighbours_A": {"Cu": [2.35, 2.35, 2.35, 2.56, 2.56, 2.57, 2.78, 2.78, 2.78], "Ta": [2.86, 2.86, 2.86]}, "next_atom_beyond_those_A": 3.6, "Voronoi_volume_A3": 12.6, "from_the_nearest_Cu_site_A": 1.47, "Bader_charge_e": 0.03}, "emptiest_Cu_site_before_it_was_emptied": {"height_A": -1.16, "neighbours_A": {"Cu": [2.36, 2.48, 2.54, 2.54, 2.54, 2.55, 2.55, 2.61, 2.7], "Ta": [2.54]}, "next_atom_beyond_those_A": 3.12, "Voronoi_volume_A3": 12.6}, "nearest_atom_to_that_site_now_A": 1.46, "Zn_to_that_A": 1.47, "host_atoms_well_off_their_sites": 7, "over_the_lowest_form_eV": {"r²SCAN": 0.09}}, {"form": "E", "Zn": {"height_A": -1.27, "neighbours_A": {"Cu": [2.37, 2.42, 2.46, 2.54, 2.61, 2.67, 2.67, 2.69, 2.69], "Ta": [2.59]}, "next_atom_beyond_those_A": 3.3, "Voronoi_volume_A3": 13.0, "from_the_nearest_Cu_site_A": 0.23, "Bader_charge_e": 0.07}, "emptiest_Cu_site_before_it_was_emptied": {"height_A": -1.16, "neighbours_A": {"Cu": [2.36, 2.48, 2.54, 2.54, 2.54, 2.55, 2.55, 2.61, 2.7], "Ta": [2.54]}, "next_atom_beyond_those_A": 3.12, "Voronoi_volume_A3": 12.6}, "nearest_atom_to_that_site_now_A": 1.57, "Zn_to_that_A": 4.94, "host_atoms_well_off_their_sites": 1, "over_the_lowest_form_eV": {"r²SCAN": 0.29}}], "lowest_form_over_the_lowest_state_of_Zn_here_eV": {"r²SCAN": 0.59, "PBEsol": 0.68, "RPBE": 0.49}, "main_hops": [{"hop": 1, "between_forms": ["one that isn't listed", "one that isn't listed"], "atoms_that_move_A": [["Cu", 2.77], ["Zn", 1.62], ["Cu", 1.05]], "Zn_at_the_top": {"height_A": -1.12, "neighbours_A": {"Cu": [2.41, 2.42, 2.5, 2.53, 2.53, 2.58, 2.59, 2.86], "Ta": [2.72, 2.79]}, "next_atom_beyond_those_A": 3.12, "Voronoi_volume_A3": 13.3, "Bader_charge_e": 0.05}, "top_over_the_lowest_form_eV": {"r²SCAN": 0.51}}, {"hop": 2, "between_forms": ["one that isn't listed", "one that isn't listed"], "atoms_that_move_A": [["Cu", 2.02], ["Cu", 1.7], ["Cu", 1.02]], "Cu_at_the_top": {"height_A": -1.13, "neighbours_A": {"Cu": [2.32, 2.33, 2.46, 2.47, 2.58, 2.66], "Ta": [2.68, 2.83]}, "next_atom_beyond_those_A": 2.96, "Voronoi_volume_A3": 13.9, "Bader_charge_e": -0.2}, "top_over_the_lowest_form_eV": {"r²SCAN": 0.53}}, {"hop": 3, "between_forms": ["D", "E"], "atoms_that_move_A": [["Cu", 2.1], ["Zn", 1.44], ["Cu", 1.31], ["Cu", 1.27], ["Cu", 1.19], ["Cu", 1.19]], "Zn_at_the_top": {"height_A": -1.16, "neighbours_A": {"Cu": [2.32, 2.32, 2.37, 2.4, 2.46, 2.48, 2.75, 2.97], "Ta": [2.72, 2.93, 2.94]}, "next_atom_beyond_those_A": 3.28, "Voronoi_volume_A3": 12.5, "Bader_charge_e": 0.02}, "top_over_its_two_ends_eV": {"r²SCAN": [0.48, 0.28]}, "top_over_the_lowest_form_eV": {"r²SCAN": 0.57}}], "lowest_route_along_[-101]": {"highest_hop": 3, "migration_barrier_eV": {"r²SCAN": 0.57, "PBEsol": 0.63, "RPBE": 0.48}}, "lowest_route_along_[1-21]": {"highest_hop": 3, "migration_barrier_eV": {"r²SCAN": 0.57, "PBEsol": 0.63, "RPBE": 0.48}}}, {"defect": "Zn as an interstitial, or on a site beside an interstitial Cu atom", "no_result": "No form of it was relaxed at the interface in an otherwise unchanged host."}], "result": {"in the perfect crystal": {"carried_in_r²SCAN_by": "Zn in place of Cu, with one Cu vacancy", "activation_energy_eV": {"r²SCAN": 1.91, "PBEsol": 2.01, "RPBE": 1.64}}, "along [-101]": {"carried_in_r²SCAN_by": "Zn in place of Cu, with one Cu vacancy", "activation_energy_eV": {"r²SCAN": 1.16, "PBEsol": 1.31, "RPBE": 0.96}}, "along [1-21]": {"carried_in_r²SCAN_by": "Zn in place of Cu, with one Cu vacancy", "activation_energy_eV": {"r²SCAN": 1.16, "PBEsol": 1.31, "RPBE": 0.96}}, "segregation_energy_eV_negative_if_bound": {"r²SCAN": -0.06, "PBEsol": -0.03, "RPBE": -0.05}, "easiest_top_over_the_lowest_state_in_the_perfect_crystal_eV": {"r²SCAN": 1.11, "PBEsol": 1.28, "RPBE": 0.91}, "easiest_direction_less_the_perfect_crystal_eV": {"r²SCAN": -0.74, "PBEsol": -0.7, "RPBE": -0.68}, "agreement": "The methods agree on the sign. In r²SCAN, PBEsol and RPBE the activation energy is lower along the interface. They span 0.06 eV, or 8% of the largest.", "with_the_segregation_energy_counted": {"about": "That difference plus the segregation energy is the change in the activation energy of the flux of Zn, while it's dilute and in equilibrium with the perfect crystal. A strongly bound one soon fills its sites, and then gains less.", "easiest_direction_less_the_perfect_crystal_eV": {"r²SCAN": -0.8, "PBEsol": -0.73, "RPBE": -0.73}, "agreement": "The methods agree on the sign. In r²SCAN, PBEsol and RPBE that flux has a lower activation energy along the interface. They span 0.07 eV, or 9% of the largest."}, "log10_rates": {"about": "The common logarithm of (kT/h) exp(−E/kT), per second, with that activation energy as E. The prefactor is assumed, and entropies and correlation are left out, so it may be off by a few powers of ten.", "at_100_C": {"easiest direction": {"r²SCAN": -2.8, "PBEsol": -4.8, "RPBE": -0.1, "spread": 4.7}, "perfect crystal": {"r²SCAN": -12.9, "PBEsol": -14.3, "RPBE": -9.3, "spread": 5.0}}, "at_400_C": {"easiest direction": {"r²SCAN": 4.5, "PBEsol": 3.3, "RPBE": 6.0, "spread": 2.7}, "perfect crystal": {"r²SCAN": -1.2, "PBEsol": -1.9, "RPBE": 0.9, "spread": 2.8}}}}, "structures": {"of": "Zn in place of Cu, with one Cu vacancy, at the interface, relaxed in r²SCAN", "cell_A": [[7.5849, 4.3791, 0.0], [-7.5849, 4.3791, 0.0], [0.0, 0.0, 25.7241]], "interface_at_z_A": 12.86, "symbols": "N N N Ta Ta Ta N N N Ta Ta Ta N N N Ta Ta Ta Cu Cu Cu Cu Cu Cu Cu Cu Cu Cu Cu Cu Ta Ta Ta N N N Ta Ta Ta N N N Ta Ta Ta Ta Ta Ta N N N Ta Ta Ta N N N Ta Ta Ta Ta Ta Ta N N N Ta Ta Ta N N N Ta Ta Ta Cu Cu Cu Cu Cu Cu Cu Cu Cu Cu Cu Cu Cu Cu Cu Cu Cu Cu Cu Cu Cu Cu Cu Cu Cu Cu Cu Cu Cu Cu Cu Cu Cu Cu Cu Cu Cu Cu Cu Cu Cu Cu Cu Cu Cu Cu Cu Cu Cu Cu Cu Cu Cu Cu Cu Cu Cu Cu Cu Cu Cu Cu Cu Cu Cu Cu Cu Cu Cu Cu Zn", "lowest_form_A": [[2.48, 4.38, 21.23], [2.49, 1.46, 21.23], [-0.05, 2.93, 21.23], [1.62, 0.02, 22.7], [4.19, 1.46, 22.7], [1.63, 2.9, 22.7], [-0.05, 8.76, 21.23], [-0.04, 5.84, 21.23], [-2.58, 7.31, 21.23], [-0.9, 4.4, 22.7], [1.66, 5.84, 22.7], [-0.9, 7.28, 22.7], [5.01, 8.76, 21.23], [5.01, 5.84, 21.23], [2.48, 7.31, 21.23], [4.15, 4.4, 22.7], [6.72, 5.84, 22.7], [4.15, 7.28, 22.7], [0.8, 1.46, 24.98], [-0.38, 3.5, 25.01], [2.15, 3.8, 25.01], [3.15, 1.46, 25.01], [-1.73, 5.84, 24.98], [-2.91, 7.88, 25.01], [-0.38, 8.18, 25.01], [0.62, 5.84, 25.01], [3.32, 5.84, 24.98], [2.14, 7.88, 25.01], [4.68, 8.18, 25.01], [5.68, 5.84, 25.01], [1.63, -0.02, 13.96], [4.19, 1.45, 14.02], [1.66, 2.92, 13.96], [2.48, 4.38, 15.48], [2.48, 1.45, 15.45], [-0.04, 2.93, 15.45], [1.64, 0.0, 16.89], [4.16, 1.46, 16.91], [1.64, 2.92, 16.89], [5.01, 0.0, 18.36], [2.48, 1.46, 18.35], [-0.04, 2.92, 18.35], [1.64, 0.0, 19.8], [4.16, 1.46, 19.8], [1.64, 2.92, 19.8], [-0.9, 4.41, 14.02], [1.65, 5.84, 14.04], [-0.91, 7.28, 14.02], [-0.06, 8.77, 15.45], [-0.04, 5.84, 15.49], [-2.58, 7.3, 15.49], [-0.89, 4.38, 16.91], [1.64, 5.84, 16.91], [-0.89, 7.3, 16.91], [2.48, 4.38, 18.35], [-0.05, 5.84, 18.36], [-2.58, 7.3, 18.36], [-0.89, 4.38, 19.8], [1.64, 5.84, 19.8], [-0.89, 7.3, 19.8], [4.16, 4.39, 14.04], [6.68, 5.86, 13.96], [4.16, 7.29, 14.04], [5.01, 8.76, 15.49], [5.01, 5.84, 15.48], [2.48, 7.3, 15.48], [4.17, 4.38, 16.91], [6.7, 5.84, 16.89], [4.17, 7.3, 16.91], [7.54, 4.38, 18.35], [5.01, 5.84, 18.35], [2.48, 7.3, 18.35], [4.17, 4.38, 19.8], [6.7, 5.84, 19.8], [4.17, 7.3, 19.8], [2.04, 0.7, 1.38], [0.83, 2.92, 1.38], [3.32, 2.92, 1.37], [4.57, 0.77, 1.37], [3.32, 0.0, 3.44], [2.06, 2.18, 3.46], [-0.46, 2.2, 3.46], [0.79, 0.01, 3.46], [0.8, 1.46, 5.55], [-0.46, 3.65, 5.52], [2.05, 3.65, 5.52], [3.32, 1.46, 5.52], [2.06, 0.74, 7.64], [0.79, 2.92, 7.64], [3.31, 2.92, 7.59], [4.6, 0.72, 7.56], [3.35, -0.07, 9.64], [2.07, 2.23, 9.75], [-0.5, 2.18, 9.75], [0.82, -0.02, 9.75], [2.38, 4.64, 11.84], [3.14, 0.99, 11.76], [0.03, 3.74, 11.76], [-0.49, 5.08, 1.37], [-1.7, 7.3, 1.37], [0.8, 7.3, 1.37], [2.04, 5.15, 1.37], [0.79, 4.38, 3.44], [-0.46, 6.57, 3.44], [-3.0, 6.58, 3.44], [-1.74, 4.38, 3.44], [-1.73, 5.84, 5.49], [-3.01, 8.03, 5.5], [-0.47, 8.04, 5.52], [0.8, 5.85, 5.5], [-0.46, 5.13, 7.56], [-1.75, 7.3, 7.56], [0.8, 7.32, 7.59], [2.07, 5.11, 7.56], [0.84, 4.44, 9.64], [-0.52, 6.64, 9.62], [-3.02, 6.49, 9.62], [-1.65, 4.4, 9.62], [-0.79, 8.42, 11.76], [0.55, 6.32, 11.76], [-1.73, 5.84, 11.73], [-3.28, 7.58, 11.76], [4.56, 5.08, 1.37], [3.36, 7.3, 1.37], [5.85, 7.3, 1.37], [7.1, 5.15, 1.38], [5.85, 4.38, 3.44], [4.6, 6.56, 3.44], [2.06, 6.58, 3.44], [3.31, 4.38, 3.44], [3.32, 5.84, 5.49], [2.06, 8.04, 5.52], [4.59, 8.02, 5.5], [5.86, 5.84, 5.52], [4.58, 5.12, 7.56], [3.32, 7.29, 7.56], [5.86, 7.29, 7.59], [7.12, 5.11, 7.64], [5.78, 4.39, 9.64], [4.57, 6.6, 9.64], [2.04, 6.54, 9.64], [3.36, 4.38, 9.64], [5.12, 8.01, 11.76], [4.84, 5.62, 11.84], [2.76, 7.26, 11.84], [0.8, 1.46, 11.74]], "top_of_the_easiest_route_A": [[2.48, 4.38, 21.23], [2.49, 1.46, 21.23], [-0.05, 2.93, 21.23], [1.62, 0.02, 22.7], [4.19, 1.46, 22.7], [1.63, 2.9, 22.7], [-0.05, 8.76, 21.23], [-0.04, 5.84, 21.23], [-2.58, 7.31, 21.23], [-0.9, 4.4, 22.7], [1.66, 5.84, 22.7], [-0.9, 7.28, 22.7], [5.01, 8.76, 21.23], [5.01, 5.84, 21.23], [2.48, 7.31, 21.23], [4.15, 4.4, 22.7], [6.72, 5.84, 22.7], [4.15, 7.28, 22.7], [0.8, 1.46, 24.98], [-0.38, 3.5, 25.01], [2.15, 3.8, 25.01], [3.15, 1.46, 25.01], [-1.73, 5.84, 24.98], [-2.91, 7.88, 25.01], [-0.38, 8.18, 25.01], [0.62, 5.84, 25.01], [3.32, 5.84, 24.98], [2.14, 7.88, 25.01], [4.68, 8.18, 25.01], [5.68, 5.84, 25.01], [1.61, 0.04, 14.01], [4.15, 1.5, 14.01], [1.6, 2.97, 14.0], [2.48, 4.41, 15.48], [2.46, 1.5, 15.47], [-0.06, 2.94, 15.49], [1.63, 0.02, 16.9], [4.16, 1.48, 16.9], [1.63, 2.94, 16.9], [5.0, 0.01, 18.35], [2.48, 1.47, 18.35], [-0.05, 2.93, 18.36], [1.64, 0.01, 19.8], [4.16, 1.47, 19.8], [1.64, 2.93, 19.8], [-0.91, 4.41, 14.06], [1.63, 5.88, 14.05], [-0.88, 7.29, 14.04], [-0.06, 8.78, 15.48], [-0.05, 5.86, 15.51], [-2.58, 7.32, 15.48], [-0.9, 4.39, 16.92], [1.64, 5.86, 16.92], [-0.9, 7.32, 16.91], [2.48, 4.39, 18.35], [-0.05, 5.85, 18.36], [-2.58, 7.31, 18.35], [-0.89, 4.39, 19.8], [1.64, 5.85, 19.8], [-0.89, 7.31, 19.8], [4.16, 4.39, 13.99], [6.69, 5.85, 13.99], [4.15, 7.33, 13.88], [4.99, 8.78, 15.46], [5.0, 5.86, 15.44], [2.48, 7.33, 15.46], [4.16, 4.4, 16.9], [6.68, 5.86, 16.9], [4.16, 7.32, 16.88], [7.53, 4.39, 18.35], [5.0, 5.86, 18.34], [2.48, 7.32, 18.35], [4.16, 4.39, 19.8], [6.69, 5.85, 19.8], [4.16, 7.31, 19.8], [2.06, 0.66, 1.37], [0.85, 2.87, 1.38], [3.34, 2.88, 1.37], [4.6, 0.72, 1.38], [3.36, -0.09, 3.44], [2.1, 2.1, 3.45], [-0.43, 2.12, 3.46], [0.83, -0.08, 3.46], [0.85, 1.35, 5.53], [-0.4, 3.54, 5.55], [2.12, 3.52, 5.53], [3.39, 1.33, 5.51], [2.14, 0.56, 7.56], [0.87, 2.78, 7.64], [3.42, 2.75, 7.57], [4.68, 0.57, 7.59], [3.44, -0.25, 9.61], [2.17, 1.98, 9.6], [-0.41, 1.96, 9.67], [0.95, -0.17, 9.7], [2.99, 0.58, 11.78], [0.97, 1.74, 11.74], [-0.47, 5.04, 1.38], [-1.67, 7.25, 1.38], [0.82, 7.26, 1.37], [2.06, 5.1, 1.38], [0.83, 4.3, 3.46], [-0.42, 6.48, 3.46], [-2.95, 6.49, 3.45], [-1.7, 4.3, 3.46], [-1.66, 5.72, 5.54], [-2.93, 7.9, 5.52], [-0.41, 7.91, 5.53], [0.86, 5.72, 5.54], [-0.36, 4.97, 7.65], [-1.65, 7.14, 7.63], [0.87, 7.15, 7.61], [2.13, 4.93, 7.6], [0.92, 4.13, 10.01], [-0.41, 6.44, 9.75], [-2.94, 6.32, 9.7], [-1.58, 4.17, 9.64], [-0.25, 8.55, 11.84], [0.11, 5.56, 11.92], [-2.22, 7.32, 11.82], [-2.37, 9.88, 11.81], [4.58, 5.03, 1.37], [3.38, 7.24, 1.37], [5.87, 7.26, 1.37], [7.12, 5.1, 1.38], [5.89, 4.3, 3.44], [4.63, 6.48, 3.45], [2.1, 6.49, 3.45], [3.36, 4.29, 3.45], [3.38, 5.71, 5.51], [2.12, 7.9, 5.51], [4.65, 7.9, 5.52], [5.92, 5.72, 5.52], [4.68, 4.95, 7.58], [3.39, 7.12, 7.57], [5.93, 7.14, 7.58], [7.2, 4.95, 7.6], [5.94, 4.2, 9.71], [4.66, 6.4, 9.64], [2.11, 6.32, 9.62], [3.47, 4.2, 9.62], [5.3, 9.32, 11.82], [6.71, 7.48, 11.8], [2.77, 5.24, 11.78], [1.81, 7.35, 11.8], [3.05, 2.95, 11.7]]}, "notes_on_the_results": {"doubts": ["For Zn in place of Cu, with one Cu vacancy, at the interface: its highest hop along [-101] moves 6 atoms at once, by 8.5 Å in all, in a cell only 8.8 Å wide, so its barrier may depend on that width.", "For Zn in place of Cu, with one Cu vacancy, at the interface: its highest hop along [1-21] moves 6 atoms at once, by 8.5 Å in all, in a cell only 8.8 Å wide, so its barrier may depend on that width."]}, "run_times": ["search for forms and paths on the learned potential PET-MAD, 28 runs (107 to 148 atoms): 2 to 2,328 s each on 8 vCPUs (AMD EPYC, Intel Xeon).", "search for forms and paths on the learned potential PET-MAD, 3 runs (146 to 148 atoms): 3 to 2,003 s each on 16 vCPUs (AMD EPYC, Intel Xeon).", "force constants on the learned potential PET-MAD, from which DFT's optimiser starts, 23 runs (146 to 148 atoms): 42 to 226 s each on 8 vCPUs (AMD EPYC, Intel Xeon).", "r²SCAN relaxations of forms, paths and saddles in the DFT code, 31 runs (146 to 148 atoms): 12 to 249 s each on one H100.", "r²SCAN single point, with a search for lower electronic states, in the DFT code, 3 runs (108 to 147 atoms): 789 to 2,017 s each on 16 vCPUs (AMD EPYC 9755, Intel Xeon 6975P-C).", "PBEsol stresses of the perfect crystal, for its lattice, in the DFT code (1 atoms): 4 s on 16 vCPUs (AMD EPYC).", "PBEsol single point, with a search for lower electronic states, in the DFT code, 11 runs (107 to 147 atoms): 22 to 36 s each on one H100.", "RPBE stresses of the perfect crystal, for its lattice, in the DFT code (1 atoms): 5 s on 16 vCPUs (AMD EPYC).", "RPBE single point, with a search for lower electronic states, in the DFT code, 11 runs (107 to 147 atoms): 24 to 45 s each on one H100.", "r²SCAN single point, with a search for lower electronic states, in the DFT code, 14 runs (107 to 146 atoms): 36 to 71 s each on one H100.", "r²SCAN single point, with a search for lower electronic states, in the DFT code (147 atoms): 59 s on one H200.", "PBEsol single point, with a search for lower electronic states, in the DFT code (147 atoms): 34 s on one H200.", "RPBE single point, with a search for lower electronic states, in the DFT code (147 atoms): 35 s on one H200.", "r²SCAN relaxations of forms, paths and saddles in the DFT code, 11 runs (107 to 108 atoms): 97 to 584 s each on 8 vCPUs (AMD EPYC, AMD EPYC 9755)."]}